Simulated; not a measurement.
{"material": "P6₃/mmc Nd(0001) on Fm-3m BaS(100)", "family": "metals on semiconductors and insulators", "design": {"substrate": "BaS", "film": "Nd", "fit": 1}, "method": "One abrupt interface between two stoichiometric slabs in vacuum, at 0 K, with the film strained to the substrate. Indices are on the axes of each space group's standard setting. Each crystal was relaxed beforehand in r²SCAN+rVV10 in VASP. The learned potential PET-MAD ranked its faces and endings, and with D3 chose the arrangement, and but for magnetic metals and some other magnets set the film's thinning and inner displacements and each slab's far face, which DFT holds as they are. r²SCAN+rVV10 in our DFT code (PAW, 480 eV, dipole correction) relaxed up to 6 Å on each side of the interface, and the same atoms of each slab alone, for up to three pairs of endings. The values are those of the pair with the highest work of separation less the cost of its two cuts, which is the potential's less what the bare slabs gain in DFT. Band edges are those of the unstrained bulk crystals in HSE06, plus any spin–orbit shift from r²SCAN in VASP, lined up by the atoms' potentials in each slab's middle, and followed to the interface along any field there.", "check_against_measurements": {"summary": "The barriers were compared with published measurements on 249 pairs, whatever face was measured and with a pair's two barriers related by its measured gap, and were 0.45 eV off for electrons and 0.53 for holes (root mean square), with the largest misses on wide gaps. Their differences between two substrates under one metal beat predicting none, though for electrons only narrowly without the gaps of over 5 eV, but those between two metals on one substrate didn't: they were 0.44 eV off against 0.38, though 70% of those measured at 0.2 eV or more had the right sign. The works were compared with those of 62 pairs, mostly from liquid drops on ceramics or glass and then raised by 28% (the median by which the solid metals' calculated surface energies exceed their liquids' measured surface tensions), and were 0.76 J/m² too high on average, most of all on nitrides, SiC and diamond, and their differences were worse than predicting none (1.04 against 0.54 J/m²). The dipole is unchecked. Where two metals' barriers were calculated to differ by 0.65 eV or more, the measured difference was typically a third of that, so a ranking of metals is the calculation's, and may not hold in real contacts. The 25 electron barriers that were calculated at 0.6 eV or less, with 1.5 eV or more for holes, were 0.5 eV too low on average. About a fifth of the library was added after this comparison: most of its magnets, ordered alloys and semimetals, every crystal of over 24 atoms, and those with Pr, Nd or a noble gas. Eleven electron barriers with those metals, seven of them Cr's, were then 0.77 eV off, or 0.43 without Cr on BN, which was 2.2 eV too low. Three more were stopped unfinished.", "properties": {"electron barrier": {"bar": "missed, with an error in a change of substrate of 0.63 eV, against a bar of 0.40 and 1.31 for predicting no change", "least_change_taken_as_resolved": "0.65 eV"}, "hole barrier": {"bar": "missed, with an error in a change of substrate of 0.80 eV, against a bar of 0.40 and 1.71 for predicting no change", "least_change_taken_as_resolved": "0.8 eV"}}, "failed": {"a barrier's change between two metals on one substrate": "an error of 0.44 eV, against a bar of 0.40 and 0.38 for predicting no change", "work of separation": "an error in a change of 1.04 J/m², against a bar of 0.45 and 0.54 for predicting no change"}}, "known_limit": "Against measurements of liquid metals on crystals with a gap, this method's works of separation did worse than predicting no change. They are those of ideal, clean faces, and can be many times the measured ones, above all on diamond, SiC and nitrides. Our DFT code often warns that a k-mesh, which is shifted off Γ, lacks the crystal's symmetry. For 107 bulk crystals with that warning, the HSE06 gaps were within 0.1 eV of VASP's. Its effect on the slabs is untested.", "warnings": ["The 4f electrons of Nd are held in the core, as for a trivalent atom, by pslibrary's PAW files with an added f projector that was set by agreement with VASP.", "Nothing tests how far the two crystals would react in time, or whether this interface could be grown. Other faces, endings or oxygen contents can give very different values."], "caution": "Some of these results are doubtful; see the notes after them.", "substrate": {"formula": "BaS", "space_group": "Fm-3m", "lattice_lengths_A": [6.388, 6.388, 6.388], "face": "(100)", "cells_in_the_ending": 1, "outer_planes_before_relaxing": "BaS, BaS at 3.2 Å", "on_the_relaxed_bare_face": "each element's outermost atom lies at a depth of 0.0 Å for Ba and 0.0 Å for S", "hse06_gap_eV": 3.07, "r2scan_rvv10_gap_without_spin_orbit_coupling_eV": 2.5, "spin_orbit_coupling_included": true, "bare_ionisation_energy_eV": 4.92, "bare_electron_affinity_eV": 1.85}, "film": {"formula": "Nd", "space_group": "P6_3/mmc", "lattice_lengths_A": [3.691, 3.691, 11.843], "face": "(0001)", "cells_in_the_ending": 1, "outer_planes_before_relaxing": "Nd, Nd at 3.0 Å", "note": "The lattice lengths are the unstrained crystal's, and the bare levels the strained film's.", "bare_work_function_eV": 3.32}, "fit": "5 cells of Nd(0001) on 3 of BaS(100), with [1-100] along [001], in 61.2 Å² and 56 atoms; the film is strained by +3.9% and −0.1% in the plane and −2.4% along its normal", "values": {"electron_barrier_eV": 0.26, "hole_barrier_eV": 2.81, "work_of_separation_J_per_m2": 0.87, "shortest_distance_across_A": 2.85, "interface_dipole_eV": 1.21}, "standard_errors": {"electron_barrier_eV": 0.2, "hole_barrier_eV": 0.2, "interface_dipole_eV": 0.2}, "definitions": {"electron_barrier_eV": "The substrate's conduction edge less the Fermi level.", "hole_barrier_eV": "The Fermi level less the substrate's valence edge.", "work_of_separation_J_per_m2": "The energy to part the interface into two relaxed slabs, with the film still strained.", "shortest_distance_across_A": "The shortest distance between an atom of the substrate and one of the film.", "interface_dipole_eV": "How far joining raises the film's levels against the substrate's, from where a common vacuum level puts them.", "standard_errors": "Rough allowances for tied endings, a field in a slab, charge in r²SCAN's bands or a semimetal's gap on the k-mesh. They aren't statistical, and leave out the method's own error."}, "search": ["the learned potential PET-MAD, with D3's dispersion, relaxed 32 placings, and has a work of separation of 0.90 J/m² for this one", "BaS ends, before relaxing and in one cell of its face, in BaS, BaS at 3.2 Å", "Nd ends, before relaxing and in one cell of its face, in Nd, Nd at 3.0 Å", "the potential has no spin, and was given La in place of Nd"], "other_endings": [], "bonding": "shortest distance across 2.85 Å (Nd–S, the film's atom first); contacts within 1.17 times their covalent radii and 0.7 Å of both atoms' shortest: Nd–S 4.9 per nm² at 2.85–2.88 Å, Nd–Ba 3.3 per nm² at 3.79 Å", "structure": {"cell_A": [[4.517, 4.517, 0.0], [-9.034, 4.517, 0.0], [0.0, 0.0, 40.96]], "symbols": "Ba S Ba S Ba S Ba S Ba S Ba S Ba S Ba S Ba S Ba S Ba S Ba S Ba S Ba S Ba S Ba S Ba S Ba S Nd Nd Nd Nd Nd Nd Nd Nd Nd Nd Nd Nd Nd Nd Nd Nd Nd Nd Nd Nd", "substrate_atoms": 36, "positions_from_the_learned_potential_A": [[-2.26, 6.78, 6.5], [-4.51, 4.52, 6.51], [-4.51, 4.52, 9.64], [-2.26, 6.78, 9.63], [-2.26, 6.78, 12.85], [-4.52, 4.52, 12.85], [-4.52, 4.52, 16.04], [-2.26, 6.78, 16.04], [-2.25, 6.76, 19.22], [-4.52, 4.51, 19.29], [-4.49, 4.48, 22.47], [-2.31, 6.81, 22.48], [-6.77, 6.78, 6.5], [-9.03, 4.52, 6.51], [0.0, 0.0, 9.64], [2.26, 2.26, 9.63], [2.26, 2.26, 12.85], [0.0, 0.0, 12.85], [0.0, 0.0, 16.04], [2.26, 2.26, 16.04], [-6.78, 6.77, 19.21], [4.51, 4.52, 19.21], [-9.03, 4.52, 22.25], [-6.77, 6.78, 22.43], [-2.26, 2.26, 6.5], [0.0, 4.52, 6.51], [0.0, 4.52, 9.64], [-2.26, 2.26, 9.63], [-2.26, 2.26, 12.85], [-0.0, 4.52, 12.85], [-0.0, 4.52, 16.04], [-2.26, 2.26, 16.04], [-2.27, 2.26, 19.22], [-0.01, 4.52, 19.3], [-0.03, 4.54, 22.48], [-2.22, 2.21, 22.48], [-3.31, 2.13, 34.46], [-0.26, 5.16, 31.7], [-1.35, 6.96, 28.83], [-0.44, 4.65, 26.53], [-6.02, 4.84, 34.46], [-2.97, 7.87, 31.7], [0.71, 0.72, 28.09], [-2.8, 7.24, 25.3], [-2.41, 5.75, 34.46], [-3.88, 4.25, 31.7], [-4.87, 6.2, 28.7], [-4.38, 4.06, 26.53], [0.3, 3.04, 34.46], [-1.17, 1.54, 31.7], [-2.1, 3.17, 28.85], [-1.78, 1.73, 25.3], [3.92, 3.94, 34.46], [-6.59, 6.96, 31.7], [1.72, 4.18, 28.69], [-6.68, 6.87, 25.29]], "relaxed_positions_A": [[-2.26, 6.78, 6.5], [-4.51, 4.52, 6.51], [-4.51, 4.52, 9.64], [-2.26, 6.78, 9.63], [-2.26, 6.78, 12.85], [-4.52, 4.52, 12.85], [-4.52, 4.52, 16.04], [-2.26, 6.78, 16.04], [-2.24, 6.77, 19.23], [-4.51, 4.52, 19.27], [-4.45, 4.46, 22.46], [-2.32, 6.85, 22.43], [-6.77, 6.78, 6.5], [-9.03, 4.52, 6.51], [0.0, 0.0, 9.64], [2.26, 2.26, 9.63], [2.26, 2.26, 12.85], [0.0, 0.0, 12.85], [0.0, 0.0, 16.04], [2.26, 2.26, 16.04], [-6.76, 6.79, 19.24], [4.53, 4.53, 19.18], [-8.99, 4.56, 22.25], [-6.73, 6.81, 22.47], [-2.26, 2.26, 6.5], [0.0, 4.52, 6.51], [0.0, 4.52, 9.64], [-2.26, 2.26, 9.63], [-2.26, 2.26, 12.85], [0.0, 4.52, 12.85], [0.0, 4.52, 16.04], [-2.26, 2.26, 16.04], [-2.26, 2.27, 19.23], [0.01, 4.52, 19.27], [-0.05, 4.58, 22.47], [-2.19, 2.19, 22.43], [-3.68, 1.8, 34.32], [-0.63, 4.82, 31.56], [-1.41, 6.83, 28.7], [-0.44, 4.74, 26.23], [-6.39, 4.51, 34.32], [-3.34, 7.53, 31.56], [0.5, 0.55, 28.16], [-2.82, 7.19, 25.24], [-2.77, 5.41, 34.32], [-4.24, 3.92, 31.56], [-4.94, 6.08, 28.73], [-4.29, 4.07, 26.23], [-0.06, 2.7, 34.32], [-1.53, 1.21, 31.56], [-2.23, 3.13, 28.71], [-1.83, 1.69, 25.24], [3.55, 3.61, 34.32], [-6.95, 6.63, 31.56], [1.53, 4.1, 28.75], [-6.69, 6.85, 25.32]], "largest_force_eV_per_A": 0.049}, "notes_on_the_results": {"warnings": ["The Fermi level has reached r²SCAN's own conduction band, whose carriers hold it back, so the barriers are less sure. The edges are read just behind the relaxed atoms."]}, "run_times": ["structure search with the learned potential PET-MAD and D3 (56 atoms): 80 s on 16 vCPUs (AMD EPYC).", "r²SCAN+rVV10 potentials and edges of a bulk crystal in our DFT code (2 atoms): 5 s on 16 vCPUs (AMD EPYC).", "HSE06 band edges of a bulk crystal in our DFT code (2 atoms): 8 s on 16 vCPUs (AMD EPYC).", "r²SCAN+rVV10 relaxation of a slab in our DFT code, 2 runs (20 to 56 atoms): 220 to 1,830 s each on 16 vCPUs (AMD EPYC).", "r²SCAN+rVV10 single point of a slab in our DFT code, 2 runs (20 to 56 atoms): 57 to 827 s each on 16 vCPUs (AMD EPYC, Intel Xeon).", "r²SCAN+rVV10 relaxation of a slab in our DFT code (36 atoms): 28 s on 16 vCPUs (Intel Xeon).", "r²SCAN+rVV10 single point of a slab in our DFT code (36 atoms): 27 s on 16 vCPUs (AMD EPYC)."]}